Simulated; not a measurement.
{"material": "amorphous Ge₂₄Sb₂₀Se₅₀.₄Te₅.₆", "family": "chalcogenide glasses", "design": {"Ge": 24, "As": 0, "Sb": 20, "Si": 0, "Ga": 0, "chalcogens": {"Se": 90, "Te": 10}}, "nominal_atomic_percent": {"Ge": 24, "Sb": 20, "Se": 50.4, "Te": 5.6}, "method": "One small cell of this glass, which a learned potential quenched from the melt. r²SCAN-D3 in the DFT code relaxed the atoms without spin, in a cell whose volume the potential had set, and HSE06 was run on the result. A gap lies between a cell's highest filled and lowest empty levels at Γ. The gap without tail states leaves about four orbitals per hundred atoms out of each band. The formation energy is from the elements' crystals, with no correction. The quench is many orders of magnitude faster than any real melt's, and the glass has no hydrogen or pores, so a deposited film may be denser or lighter. This composition may crystallise or unmix when it is really melted. In tests r²SCAN-D3 lowered the potential's resting cells by 20 to 75 meV/atom, so the potential's structures are approximate.", "check_against_measurements": "None of these values has been checked against measurements.", "atoms_in_the_cell": {"Ge": 19, "Sb": 16, "Se": 40, "Te": 4}, "shows_crystalline_order": false, "formation_energy_ev_per_atom": -0.13, "r2scan_gap_ev": 0.706, "r2scan_gap_without_tail_states_ev": 1.365, "hse06_gap_ev": 1.02, "hse06_gap_without_tail_states_ev": 1.726, "relaxation": {"converged": true, "steps": 18, "energy_change_ev": -2.729, "largest_force_left_ev_per_angstrom": 0.054}, "structure_from_the_learned_potential": {"cubic_cell_side_angstrom": 13.365, "positions_angstrom": {"Ge": [[7.165, 6.2, 12.032], [8.608, 2.328, 7.228], [10.432, 5.448, 1.479], [11.773, 9.373, 8.127], [2.899, 9.386, 4.784], [5.168, 8.949, 11.535], [9.319, 13.26, 4.382], [1.277, 1.93, 3.737], [11.758, 2.073, 0.56], [6.869, 11.814, 13.037], [12.193, 7.343, 11.807], [0.267, 10.034, 2.067], [10.519, 10.571, 11.21], [2.605, 6.452, 2.439], [4.385, 3.463, 2.989], [9.838, 7.078, 5.016], [13.163, 7.616, 4.233], [4.01, 5.504, 10.878], [10.252, 12.395, 7.804]], "Sb": [[1.589, 8.455, 8.959], [12.328, 3.231, 10.364], [2.51, 1.923, 10.232], [4.977, 1.211, 13.357], [6.082, 5.425, 5.986], [0.043, 12.534, 12.514], [6.158, 11.304, 3.394], [2.672, 4.513, 8.732], [5.245, 12.521, 9.41], [8.848, 5.449, 8.81], [8.223, 8.415, 2.213], [11.717, 3.662, 4.347], [2.438, 9.175, 11.653], [5.127, 0.938, 5.579], [3.933, 7.007, 7.471], [2.164, 11.135, 8.06]], "Se": [[11.907, 6.625, 6.12], [2.325, 3.012, 1.875], [11.988, 11.707, 9.382], [10.47, 3.76, 7.596], [10.168, 9.102, 3.851], [0.653, 3.381, 5.493], [6.02, 1.86, 2.317], [1.037, 12.318, 1.521], [5.886, 7.775, 0.128], [4.683, 10.706, 7.625], [0.317, 5.314, 9.463], [9.797, 3.422, 0.399], [12.598, 9.908, 12.486], [8.53, 0.429, 8.698], [9.574, 10.212, 7.275], [4.61, 11.949, 0.393], [4.089, 3.379, 5.392], [12.628, 5.272, 2.409], [11.007, 13.342, 13.107], [0.242, 2.909, 12.663], [7.315, 0.673, 12.362], [5.625, 7.158, 9.91], [8.228, 11.209, 1.607], [2.2, 6.933, 5.06], [7.087, 10.399, 11.109], [7.514, 11.931, 5.526], [4.032, 1.112, 8.109], [6.273, 8.793, 3.969], [2.826, 11.974, 10.487], [12.293, 1.433, 2.902], [8.818, 5.629, 3.335], [8.205, 7.184, 6.849], [11.266, 0.086, 5.989], [6.803, 3.841, 8.078], [4.992, 5.709, 2.628], [0.295, 1.433, 9.038], [10.205, 7.321, 0.052], [8.263, 2.146, 4.903], [5.592, 4.245, 12.086], [10.556, 8.25, 10.071]], "Te": [[2.742, 13.211, 4.451], [2.915, 9.171, 2.015], [2.26, 6.469, 12.592], [0.302, 10.273, 4.95]]}}, "structure_relaxed_by_dft": {"cubic_cell_side_angstrom": 13.365, "positions_angstrom": {"Ge": [[7.21, 5.996, 11.802], [8.559, 2.6, 7.49], [10.391, 5.343, 1.586], [11.421, 9.572, 8.263], [2.906, 9.346, 4.424], [5.357, 8.839, 11.685], [9.195, 0.05, 4.529], [1.153, 1.816, 3.963], [11.888, 2.301, 0.749], [6.691, 11.833, 13.12], [12.256, 7.262, 11.883], [0.172, 10.275, 1.644], [10.612, 10.489, 11.543], [2.49, 6.206, 1.916], [4.226, 3.341, 3.048], [9.853, 7.373, 5.002], [13.287, 7.858, 4.277], [4.053, 5.37, 10.745], [10.027, 12.536, 8.137]], "Sb": [[1.287, 8.428, 8.954], [13.073, 2.506, 9.81], [3.35, 1.931, 10.454], [4.625, 1.108, 13.283], [6.024, 5.343, 5.771], [0.217, 12.997, 12.321], [5.928, 11.298, 3.45], [2.872, 4.559, 8.442], [5.388, 11.97, 8.956], [8.626, 5.91, 8.67], [8.269, 8.635, 2.159], [11.664, 3.692, 4.44], [2.574, 9.166, 11.532], [5.222, 1.027, 5.498], [3.46, 7.266, 7.413], [1.784, 11.133, 8.026]], "Se": [[11.847, 6.662, 6.01], [2.108, 2.885, 2.045], [11.83, 11.815, 9.63], [10.361, 4.146, 7.856], [10.114, 9.442, 3.937], [0.58, 3.461, 5.602], [5.732, 1.537, 2.692], [1.247, 12.553, 1.281], [6.017, 7.431, 0.119], [4.171, 10.835, 6.942], [0.463, 4.97, 9.264], [9.565, 3.19, 1.113], [12.971, 9.765, 12.388], [8.604, 0.829, 9.094], [9.033, 10.43, 7.98], [4.41, 11.881, 0.383], [4.01, 3.472, 5.457], [12.573, 5.182, 2.446], [11.146, 0.207, 12.983], [1.06, 2.227, 12.104], [6.994, 0.665, 12.306], [5.733, 7.172, 9.901], [8.016, 11.527, 1.78], [2.22, 6.918, 5.012], [7.34, 10.297, 11.43], [7.286, 12.044, 5.544], [5.032, 1.129, 8.38], [6.18, 8.725, 3.759], [3.208, 11.75, 10.423], [12.258, 1.306, 3.251], [8.739, 5.987, 3.292], [8.061, 7.46, 6.623], [11.072, 13.283, 6.21], [6.654, 4.126, 8.072], [4.899, 5.445, 2.312], [1.555, 1.23, 8.602], [10.161, 6.983, 13.284], [8.208, 2.307, 5.203], [5.633, 3.985, 11.821], [10.531, 8.236, 10.269]], "Te": [[2.579, 13.242, 4.923], [2.678, 9.006, 1.698], [2.23, 6.269, 12.417], [0.47, 10.328, 5.24]]}}, "run_times": ["a learned potential's quench at 0.5 K/ps in LAMMPS, 4 melts to a run, 4 runs (399 to 401 atoms): 7,008 to 7,135 s each on 4 vCPUs (AMD EPYC).", "a learned potential's quench of 6 small cells in LAMMPS (79 atoms): 231 s on 4 vCPUs (AMD EPYC).", "r²SCAN-D3 relaxation, 6 runs (79 to 82 atoms): 222 to 714 s each on 16 vCPUs (AMD EPYC, Intel Xeon).", "r²SCAN-D3 single point, 6 runs (79 to 82 atoms): 10 to 16 s each on 16 vCPUs (AMD EPYC).", "HSE06 single point, 6 runs (79 to 82 atoms): 23 to 76 s each on 16 vCPUs (AMD EPYC, Intel Xeon)."]}